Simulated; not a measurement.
{"series": "Vacancies, alone or with a guest, diffusing along the coincidence interface of RuAl(110) with hcp Co(0001)", "what_changes": "the moving element", "about": "These values are gathered from the members' own records, and the series may have further members that aren't given here. A pair of members is compared in the methods that have both. The methods disagree on it if two put it in opposite orders, each by more than any stated margin, and it's otherwise too close to tell if one is within that margin. Signs are counted likewise. A percentage is null where the mean size is within the margin. Agreement between methods doesn't show that they're right.", "quantities": [{"quantity": "migration barrier in the easiest direction, in eV", "methods_and_checks": ["Each migration barrier counts from the lowest state in its own cell, so an interface that binds the mover can have a higher one than the crystal and still carry more. A migration barrier leaves out the cost of forming the defect. Antisites weren't sought beside a guest, while one of the host's own defects stands for any small group that was found with that atom less or more. Guests weren't tried inside the liner or cap. This sort missed its lab check, of activation energies along wires' interfaces. Differences between liners or caps were off by 0.39 eV, or 128% of their measured size. Real liners and caps are often amorphous, and ours are crystals."], "members": [{"member": "the Al vacancy"}, {"member": "the Ru vacancy"}]}, {"quantity": "segregation energy of the lowest state, in eV (negative where it's bound)", "methods_and_checks": ["Each migration barrier counts from the lowest state in its own cell, so an interface that binds the mover can have a higher one than the crystal and still carry more. A migration barrier leaves out the cost of forming the defect. Antisites weren't sought beside a guest, while one of the host's own defects stands for any small group that was found with that atom less or more. Guests weren't tried inside the liner or cap. This sort missed its lab check, of activation energies along wires' interfaces. Differences between liners or caps were off by 0.39 eV, or 128% of their measured size. Real liners and caps are often amorphous, and ours are crystals. "], "members": [{"member": "the Al vacancy"}, {"member": "the Ru vacancy"}]}, {"quantity": "migration barrier in the easiest direction less the perfect crystal's, in eV", "methods_and_checks": ["Each migration barrier counts from the lowest state in its own cell, so an interface that binds the mover can have a higher one than the crystal and still carry more. A migration barrier leaves out the cost of forming the defect. Antisites weren't sought beside a guest, while one of the host's own defects stands for any small group that was found with that atom less or more. Guests weren't tried inside the liner or cap. This sort missed its lab check, of activation energies along wires' interfaces. Differences between liners or caps were off by 0.39 eV, or 128% of their measured size. Real liners and caps are often amorphous, and ours are crystals."], "members": [{"member": "the Al vacancy"}, {"member": "the Ru vacancy"}]}, {"quantity": "activation energy of that mover's dilute flux in the easiest direction less the perfect crystal's, in eV (with the segregation energy counted)", "methods_and_checks": ["Each migration barrier counts from the lowest state in its own cell, so an interface that binds the mover can have a higher one than the crystal and still carry more. A migration barrier leaves out the cost of forming the defect. Antisites weren't sought beside a guest, while one of the host's own defects stands for any small group that was found with that atom less or more. Guests weren't tried inside the liner or cap. This sort missed its lab check, of activation energies along wires' interfaces. Differences between liners or caps were off by 0.39 eV, or 128% of their measured size. Real liners and caps are often amorphous, and ours are crystals. "], "members": [{"member": "the Al vacancy"}, {"member": "the Ru vacancy"}]}]}